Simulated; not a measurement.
{"series": "Wet etching by HF with H₃O⁺, with 3 further water molecules: Si(GeH₃)–GeH₃, with H or OH on the centre", "what_changes": "the number of OH groups on the centre", "about": "These values are gathered from the members' own records, and the series may have further members that aren't given here. A pair of members is compared in the methods that have both. The methods disagree on it if two put it in opposite orders, each by more than any stated margin, and it's otherwise too close to tell if one is within that margin. Signs are counted likewise. A percentage is null where the mean size is within the margin. Agreement between methods doesn't show that they're right.", "quantities": [{"quantity": "the free-energy barrier at 25 °C, in kJ/mol, as the largest rise from the separate reactants, their complex or an intermediate", "methods_and_checks": ["Each cluster is a free molecule, whose name gives the bond that breaks after a dash, or as atoms 1 and 2 of its SMILES, and one step's rate isn't a film's etch rate. The functionals' values are def2-TZVPD single points by PySCF 2.15.1, in SMD water unless another continuum is named, on B3LYP-D4's structures, which a learned potential proposed, and with B3LYP-D4's vibrations. Any CCSD(T) is Psi4 1.11's DLPNO, with MP2's correction to the basis limit and ωB97M-V's solvation. The separate reactants are the cluster alone, and the etchant with its waters, each at 1 mol/L but for water, which is pure. Every method's barrier is along the path whose top is the lowest found by ωB97M-V, though it may start from a minimum beside that path, and every method's highest free energy is on that same path, which needn't be the lowest by the other methods. These calculations missed their check against measurements. ωB97M-V's barriers are 13 kJ/mol (17%) off on average for molecules in water, and order 49 of 53 clearly different pairs rightly, but its differences are about as far off as the measured ones are large. Against films' etch rates it's 27 kJ/mol (30%) off for Si, Ge and their compounds, and 44 (54%) too low for metals' oxides. It orders only 24 of 35 clear pairs of films rightly, and wrongly makes nitride faster than silica in dilute HF, and Ge slower than Si in H₂O₂.", "The etchant's parts start together, and the cost of bringing them together from a dilute bath is left out."], "members": [{"member": "SiH₂(GeH₃)–GeH₃", "note": "Associative. Its zero leaves out the coming together of HF and H₃O⁺ from a dilute bath, whose free energy is +21 kJ/mol by ωB97M-V at 1 mol/L, from three waters round each.", "ωB97M-V": 128.7, "PBE0-D3(BJ)": 140.5, "r²SCAN-D4": 134.5, "LC-ωPBE-D3(BJ)": 153.3, "ωB97M-V in C-PCM": 161.9}, {"member": "SiH(GeH₃)(OH)–GeH₃", "note": "Associative. Its zero leaves out the coming together of HF and H₃O⁺ from a dilute bath, whose free energy is +21 kJ/mol by ωB97M-V at 1 mol/L, from three waters round each.", "ωB97M-V": 90.5, "PBE0-D3(BJ)": 97.8, "r²SCAN-D4": 93.5, "LC-ωPBE-D3(BJ)": 110.3, "ωB97M-V in C-PCM": 117.0}, {"member": "Si(GeH₃)(OH)₂–GeH₃", "note": "Associative. Its zero leaves out the coming together of HF and H₃O⁺ from a dilute bath, whose free energy is +21 kJ/mol by ωB97M-V at 1 mol/L, from three waters round each.", "ωB97M-V": 69.8, "PBE0-D3(BJ)": 78.6, "r²SCAN-D4": 73.5, "LC-ωPBE-D3(BJ)": 97.2, "ωB97M-V in C-PCM": 94.5}], "agreement": {"margin": 4.0, "all methods": {"on_each_member's_sign": {"agree": 3, "disagree": 0}, "on_each_pair's_order": {"agree": 3, "disagree": 0}}, "PBE0-D3(BJ) against ωB97M-V": {"on_each_member's_sign": {"agree": 3, "disagree": 0}, "on_each_pair's_order": {"agree": 3, "disagree": 0}, "mean_difference": 9.3, "mean_absolute_difference_as_percent_of_the_mean_size": 9.7, "mean_absolute_difference_in_changes_between_members_as_percent_of_their_mean_size": 7.6}, "r²SCAN-D4 against ωB97M-V": {"on_each_member's_sign": {"agree": 3, "disagree": 0}, "on_each_pair's_order": {"agree": 3, "disagree": 0}, "mean_difference": 4.17, "mean_absolute_difference_as_percent_of_the_mean_size": 4.3, "mean_absolute_difference_in_changes_between_members_as_percent_of_their_mean_size": 4.8}, "LC-ωPBE-D3(BJ) against ωB97M-V": {"on_each_member's_sign": {"agree": 3, "disagree": 0}, "on_each_pair's_order": {"agree": 3, "disagree": 0}, "mean_difference": 23.9, "mean_absolute_difference_as_percent_of_the_mean_size": 24.8, "mean_absolute_difference_in_changes_between_members_as_percent_of_their_mean_size": 12.9}, "ωB97M-V in C-PCM against ωB97M-V": {"on_each_member's_sign": {"agree": 3, "disagree": 0}, "on_each_pair's_order": {"agree": 3, "disagree": 0}, "mean_difference": 28.1, "mean_absolute_difference_as_percent_of_the_mean_size": 29.2, "mean_absolute_difference_in_changes_between_members_as_percent_of_their_mean_size": 14.4}}}, {"quantity": "the path's highest free energy above the separate reactants at 25 °C, in kJ/mol", "methods_and_checks": ["Each cluster is a free molecule, whose name gives the bond that breaks after a dash, or as atoms 1 and 2 of its SMILES, and one step's rate isn't a film's etch rate. The functionals' values are def2-TZVPD single points by PySCF 2.15.1, in SMD water unless another continuum is named, on B3LYP-D4's structures, which a learned potential proposed, and with B3LYP-D4's vibrations. Any CCSD(T) is Psi4 1.11's DLPNO, with MP2's correction to the basis limit and ωB97M-V's solvation. The separate reactants are the cluster alone, and the etchant with its waters, each at 1 mol/L but for water, which is pure. Every method's barrier is along the path whose top is the lowest found by ωB97M-V, though it may start from a minimum beside that path, and every method's highest free energy is on that same path, which needn't be the lowest by the other methods. These calculations missed their check against measurements. ωB97M-V's barriers are 13 kJ/mol (17%) off on average for molecules in water, and order 49 of 53 clearly different pairs rightly, but its differences are about as far off as the measured ones are large. Against films' etch rates it's 27 kJ/mol (30%) off for Si, Ge and their compounds, and 44 (54%) too low for metals' oxides. It orders only 24 of 35 clear pairs of films rightly, and wrongly makes nitride faster than silica in dilute HF, and Ge slower than Si in H₂O₂.", "The etchant's parts start together, and the cost of bringing them together from a dilute bath is left out."], "members": [{"member": "SiH₂(GeH₃)–GeH₃", "ωB97M-V": 128.7, "PBE0-D3(BJ)": 140.5, "r²SCAN-D4": 134.5, "LC-ωPBE-D3(BJ)": 153.3, "ωB97M-V in C-PCM": 161.9}, {"member": "SiH(GeH₃)(OH)–GeH₃", "ωB97M-V": 90.5, "PBE0-D3(BJ)": 97.8, "r²SCAN-D4": 93.5, "LC-ωPBE-D3(BJ)": 110.3, "ωB97M-V in C-PCM": 117.0}, {"member": "Si(GeH₃)(OH)₂–GeH₃", "ωB97M-V": 69.8, "PBE0-D3(BJ)": 78.6, "r²SCAN-D4": 73.5, "LC-ωPBE-D3(BJ)": 97.2, "ωB97M-V in C-PCM": 94.5}], "agreement": {"margin": 4.0, "all methods": {"on_each_member's_sign": {"agree": 3, "disagree": 0}, "on_each_pair's_order": {"agree": 3, "disagree": 0}}, "PBE0-D3(BJ) against ωB97M-V": {"on_each_member's_sign": {"agree": 3, "disagree": 0}, "on_each_pair's_order": {"agree": 3, "disagree": 0}, "mean_difference": 9.3, "mean_absolute_difference_as_percent_of_the_mean_size": 9.7, "mean_absolute_difference_in_changes_between_members_as_percent_of_their_mean_size": 7.6}, "r²SCAN-D4 against ωB97M-V": {"on_each_member's_sign": {"agree": 3, "disagree": 0}, "on_each_pair's_order": {"agree": 3, "disagree": 0}, "mean_difference": 4.17, "mean_absolute_difference_as_percent_of_the_mean_size": 4.3, "mean_absolute_difference_in_changes_between_members_as_percent_of_their_mean_size": 4.8}, "LC-ωPBE-D3(BJ) against ωB97M-V": {"on_each_member's_sign": {"agree": 3, "disagree": 0}, "on_each_pair's_order": {"agree": 3, "disagree": 0}, "mean_difference": 23.9, "mean_absolute_difference_as_percent_of_the_mean_size": 24.8, "mean_absolute_difference_in_changes_between_members_as_percent_of_their_mean_size": 12.9}, "ωB97M-V in C-PCM against ωB97M-V": {"on_each_member's_sign": {"agree": 3, "disagree": 0}, "on_each_pair's_order": {"agree": 3, "disagree": 0}, "mean_difference": 28.1, "mean_absolute_difference_as_percent_of_the_mean_size": 29.2, "mean_absolute_difference_in_changes_between_members_as_percent_of_their_mean_size": 14.4}}}]}